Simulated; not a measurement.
{"formula": "Zr2ZnAl", "space_group": "P4/mmm", "property": "Bader charges", "method": {"name": "r²SCAN, with Bader's analysis of the density", "program": "our DFT code", "known_error": "In our tests on over 100 crystals, our DFT code's and VASP's mean charges of an element differed by 0.01 e in the median, and by about 0.3 e at most, in perchlorates, where our DFT code's match a calculation with all the electrons."}, "notes": ["A Bader charge is not an oxidation state: in a salt it's usually smaller, and in an alloy it also counts how the atoms share the space.", "Our own script averages the atoms' charges, and gives any maximum of the density on a bond between two like atoms of a non-metal or metalloid to those atoms.", "Electrons between the atoms, as in an electride, count as an atom's unless the density has a maximum there."], "structure": {"cell": {"a": 4.331, "c": 4.012}, "sites": [["Zr", "2e", 0, 0.5, 0.5], ["Zn", "1a", 0, 0, 0], ["Al", "1c", 0.5, 0.5, 0]], "relaxed_in": "r²SCAN", "starting_structure": "a guess, made by putting other elements into a known structure and scaling its cell"}, "values": {"mean_charges_e": {"Zr": 0.88, "Zn": -0.98, "Al": -0.77}, "mean_basin_volumes_Å3": {"Zr": 17.3, "Zn": 19.9, "Al": 20.7}}, "ground_state": {"method": "r²SCAN", "program": "our DFT code", "energy_above_hull_meV_per_atom": 72, "magnetic_order": "none"}, "run_times": {"this_property": ["Our DFT code, r²SCAN single point with Bader charges (4 atoms, 2,662 k-points): 26 s on 4 vCPUs (Intel Xeon)."]}}